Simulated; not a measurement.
{"material": "I-42m Cu₂CdGeTe₄(001) on P4₂/mnm GeO₂(100)", "family": "junctions of semiconductors and insulators", "design": {"substrate": "GeO2", "film": "Cu2CdGeTe4", "fit": 1}, "method": "One abrupt interface between two stoichiometric slabs in vacuum, at 0 K, with the film strained to the substrate. Indices are on the axes of each space group's standard setting. Each crystal was relaxed beforehand in r²SCAN+rVV10 in VASP. The learned potential PET-MAD ranked its faces and endings, and with D3 chose the arrangement, and but for magnetic metals and some other magnets set the film's thinning and inner displacements and each slab's far face, which DFT holds as they are. r²SCAN+rVV10 in our DFT code (PAW, 480 eV, dipole correction) relaxed up to 6 Å on each side of the interface, and the same atoms of each slab alone, for up to three pairs of endings. The values are those of the pair with the highest work of separation less the cost of its two cuts, which is the potential's less what the bare slabs gain in DFT. Band edges are those of the unstrained bulk crystals in HSE06, plus any spin–orbit shift from r²SCAN in VASP, lined up by the atoms' potentials in each slab's middle, and followed to the interface along any field there.", "check_against_measurements": {"summary": "The valence offsets were compared with published measurements on 103 pairs, whatever face was measured, and the conduction offsets on 40, many of them derived from measured gaps. They were 0.91 and 0.93 eV off (root mean square). Half of the valence offsets were within 0.38 eV, but 19 missed by over 1 eV, and the worst by 3.9 eV. Sorted afterwards, those with a face that is said to be made neutral by a partly filled plane, or with a warning of a field, did no better than predicting no change, and those with a gap of over 6 eV were about 1.2 eV off. The work and the dipole are unchecked. About a fifth of the library was added after this comparison: most of its magnets, ordered alloys and semimetals, every crystal of over 24 atoms, and those with Pr, Nd or a noble gas.", "properties": {"valence offset": {"bar": "missed, with a mean error in a change of 0.92 eV, against a bar of 0.35 and 1.76 for predicting no change", "least_change_taken_as_resolved": "0.95 eV"}, "conduction offset": {"bar": "missed, with a mean error in a change of 0.70 eV, against a bar of 0.35 and 1.42 for predicting no change", "least_change_taken_as_resolved": "0.95 eV"}}}, "warnings": ["Spin–orbit coupling may close or invert Cu₂CdGeTe₄'s gap, which these edges don't allow for, so they may be out by a few tenths of an eV.", "Nothing tests how far the two crystals would react in time, or whether this interface could be grown. Other faces, endings or oxygen contents can give very different values."], "caution": "Some of these results are doubtful; see the notes after them.", "substrate": {"formula": "GeO2", "space_group": "P4_2/mnm", "lattice_lengths_A": [4.4, 4.4, 2.875], "face": "(100)", "cells_in_the_ending": 1, "outer_planes_before_relaxing": "O, Ge at 0.9 Å, O at 1.7 Å, O at 2.2 Å", "on_the_relaxed_bare_face": "each element's outermost atom lies at a depth of 0.0 Å for O and 1.0 Å for Ge", "hse06_gap_eV": 3.75, "r2scan_rvv10_gap_without_spin_orbit_coupling_eV": 2.51, "spin_orbit_coupling_included": true, "bare_ionisation_energy_eV": 9.58, "bare_electron_affinity_eV": 5.83}, "film": {"formula": "Cu2CdGeTe4", "space_group": "I-42m", "lattice_lengths_A": [6.153, 6.153, 11.938], "face": "(001)", "cells_in_the_ending": 1, "outer_planes_before_relaxing": "Cu, Te₂ at 1.3 Å, CdGe at 3.0 Å (the cut goes through a plane of Cu₂, and leaves it partly filled, with Cu)", "on_the_relaxed_bare_face": "each element's outermost atom lies at a depth of 0.0 Å for Cu, 0.1 Å for Te, 1.6 Å for Cd and 1.8 Å for Ge", "note": "The lattice lengths are the unstrained crystal's, and the bare levels the strained film's.", "hse06_gap_eV": 0.53, "r2scan_rvv10_gap_without_spin_orbit_coupling_eV": 0.16, "spin_orbit_coupling_included": true, "bare_ionisation_energy_eV": 4.85, "bare_electron_affinity_eV": 4.32}, "fit": "2 cells of Cu₂CdGeTe₄(001) on 6 of GeO₂(100), with [110] along [001], in 75.9 Å² and 208 atoms; the film is strained by +1.1% and −0.9% in the plane and −0.1% along its normal", "values": {"valence_offset_eV": 3.8, "conduction_offset_eV": 0.57, "work_of_separation_J_per_m2": 0.44, "shortest_distance_across_A": 2.12, "interface_dipole_eV": -0.94, "alignment": "a broken gap (type III), with the lower conduction edge in GeO₂ and the higher valence edge in Cu₂CdGeTe₄"}, "standard_errors": {"valence_offset_eV": 0.2, "conduction_offset_eV": 0.2, "interface_dipole_eV": 0.2}, "definitions": {"valence_offset_eV": "The film's valence edge less the substrate's.", "conduction_offset_eV": "The film's conduction edge less the substrate's.", "work_of_separation_J_per_m2": "The energy to part the interface into two relaxed slabs, with the film still strained.", "shortest_distance_across_A": "The shortest distance between an atom of the substrate and one of the film.", "interface_dipole_eV": "How far joining raises the film's levels against the substrate's, from where a common vacuum level puts them.", "standard_errors": "Rough allowances for tied endings, a field in a slab, charge in r²SCAN's bands or a semimetal's gap on the k-mesh. They aren't statistical, and leave out the method's own error."}, "search": ["the learned potential PET-MAD, with D3's dispersion, relaxed 32 placings, and has a work of separation of 0.44 J/m² for this one", "GeO₂ ends, before relaxing and in one cell of its face, in O, Ge at 0.9 Å, O at 1.7 Å, O at 2.2 Å", "Cu₂CdGeTe₄ ends, before relaxing and in one cell of its face, in Cu, Te₂ at 1.3 Å, CdGe at 3.0 Å (the cut goes through a plane of Cu₂, and leaves it partly filled, with Cu)"], "other_endings": [], "bonding": "shortest distance across 2.12 Å (Cu–O, the film's atom first); contacts within 1.17 times their covalent radii and 0.7 Å of both atoms' shortest: Cu–O 2.6 per nm² at 2.12 Å", "structure": {"cell_A": [[8.626, 0.0, 0.0], [0.0, 8.799, 0.0], [0.0, 0.0, 56.0]], "symbols": "O Ge O O Ge O O Ge O O Ge O O Ge O O Ge O O Ge O O Ge O O Ge O O Ge O O Ge O O Ge O O Ge O O Ge O O Ge O O Ge O O Ge O O Ge O O Ge O O Ge O O Ge O O Ge O O Ge O O Ge O O Ge O O Ge O O Ge O O Ge O O Ge O O Ge O O Ge O O Ge O O Ge O O Ge O O Ge O O Ge O O Ge O O Ge O O Ge O O Ge O O Ge O O Ge O O Ge O O Ge O O Ge O O Ge O O Ge O O Ge O Cu Te Te Cd Ge Te Te Cu Cu Te Te Cd Ge Te Te Cu Cu Te Te Cd Ge Te Te Cu Cu Te Te Cd Ge Te Te Cu Cu Te Te Cd Ge Te Te Cu Cu Te Te Cd Ge Te Te Cu Cu Te Te Cd Ge Te Te Cu Cu Te Te Cd Ge Te Te Cu", "substrate_atoms": 144, "positions_from_the_learned_potential_A": [[8.62, 1.6, 7.59], [1.44, 2.12, 8.56], [0.0, 3.2, 9.33], [1.44, 0.92, 9.95], [0.0, 0.0, 10.76], [1.44, 3.54, 11.61], [8.63, 1.34, 12.11], [1.44, 2.2, 12.97], [0.0, 3.06, 13.82], [1.44, 0.86, 14.31], [0.0, 0.0, 15.17], [1.44, 3.54, 16.02], [0.0, 1.34, 16.51], [1.44, 2.2, 17.37], [0.0, 3.06, 18.22], [1.44, 0.86, 18.71], [0.0, 0.0, 19.56], [1.43, 3.56, 20.45], [0.0, 1.34, 20.96], [1.43, 2.22, 21.77], [8.62, 3.12, 22.63], [1.44, 1.0, 23.26], [0.03, 8.74, 23.97], [1.42, 3.82, 24.96], [8.62, 6.0, 7.59], [1.44, 6.52, 8.56], [0.0, 7.6, 9.33], [1.44, 5.32, 9.95], [0.0, 4.4, 10.76], [1.44, 7.94, 11.61], [8.63, 5.74, 12.11], [1.44, 6.6, 12.97], [0.0, 7.46, 13.82], [1.44, 5.26, 14.31], [0.0, 4.4, 15.17], [1.44, 7.94, 16.02], [0.0, 5.74, 16.51], [1.44, 6.6, 17.37], [0.0, 7.46, 18.22], [1.44, 5.26, 18.71], [0.0, 4.4, 19.56], [1.44, 7.95, 20.44], [8.62, 5.74, 20.96], [1.44, 6.61, 21.76], [0.01, 7.52, 22.63], [1.43, 5.42, 23.21], [8.6, 4.33, 23.99], [1.52, 8.17, 24.98], [2.87, 1.6, 7.59], [4.31, 2.12, 8.56], [2.88, 3.2, 9.33], [4.31, 0.92, 9.95], [2.88, 0.0, 10.76], [4.31, 3.54, 11.61], [2.88, 1.34, 12.11], [4.31, 2.2, 12.97], [2.88, 3.06, 13.82], [4.31, 0.86, 14.31], [2.88, 0.0, 15.17], [4.31, 3.54, 16.02], [2.88, 1.34, 16.51], [4.31, 2.2, 17.37], [2.88, 3.06, 18.22], [4.31, 0.86, 18.71], [2.88, 0.0, 19.56], [4.31, 3.55, 20.44], [2.86, 1.34, 20.96], [4.31, 2.22, 21.75], [2.86, 3.12, 22.61], [4.33, 1.03, 23.2], [2.93, 8.76, 23.93], [4.27, 3.85, 24.96], [2.87, 6.0, 7.59], [4.31, 6.52, 8.56], [2.88, 7.6, 9.33], [4.31, 5.32, 9.95], [2.88, 4.4, 10.76], [4.31, 7.94, 11.61], [2.88, 5.74, 12.11], [4.31, 6.6, 12.97], [2.88, 7.46, 13.82], [4.31, 5.26, 14.31], [2.88, 4.4, 15.17], [4.31, 7.94, 16.02], [2.88, 5.74, 16.51], [4.31, 6.6, 17.37], [2.88, 7.46, 18.22], [4.31, 5.26, 18.71], [2.88, 4.4, 19.56], [4.32, 7.95, 20.44], [2.88, 5.74, 20.94], [4.32, 6.62, 21.75], [2.88, 7.53, 22.6], [4.3, 5.42, 23.19], [2.84, 4.36, 23.95], [4.36, 8.19, 24.89], [5.75, 1.6, 7.59], [7.19, 2.12, 8.56], [5.75, 3.2, 9.33], [7.19, 0.92, 9.95], [5.75, 0.0, 10.76], [7.19, 3.54, 11.61], [5.75, 1.34, 12.11], [7.19, 2.2, 12.97], [5.75, 3.06, 13.82], [7.19, 0.86, 14.31], [5.75, 0.0, 15.17], [7.19, 3.54, 16.02], [5.75, 1.34, 16.51], [7.19, 2.2, 17.37], [5.75, 3.06, 18.22], [7.19, 0.86, 18.71], [5.75, 0.0, 19.56], [7.19, 3.55, 20.44], [5.75, 1.34, 20.95], [7.18, 2.21, 21.76], [5.74, 3.13, 22.6], [7.2, 1.01, 23.21], [5.8, 8.75, 23.95], [7.1, 3.72, 24.95], [5.75, 6.0, 7.59], [7.19, 6.52, 8.56], [5.75, 7.6, 9.33], [7.19, 5.32, 9.95], [5.75, 4.4, 10.76], [7.19, 7.94, 11.61], [5.75, 5.74, 12.11], [7.19, 6.6, 12.97], [5.75, 7.46, 13.82], [7.19, 5.26, 14.31], [5.75, 4.4, 15.17], [7.19, 7.94, 16.02], [5.75, 5.74, 16.51], [7.19, 6.6, 17.37], [5.75, 7.46, 18.22], [7.19, 5.26, 18.71], [5.75, 4.4, 19.56], [7.19, 7.95, 20.45], [5.76, 5.73, 20.96], [7.2, 6.61, 21.77], [5.77, 7.51, 22.61], [7.18, 5.4, 23.28], [5.7, 4.35, 23.93], [7.24, 8.24, 24.99], [2.21, 1.86, 48.41], [6.71, 8.67, 48.37], [2.05, 8.25, 48.38], [4.38, 8.44, 46.77], [4.38, 4.04, 46.68], [4.39, 6.13, 45.08], [4.37, 1.95, 45.08], [6.54, 1.84, 43.72], [2.22, 1.84, 43.73], [2.34, 8.44, 42.41], [6.42, 8.44, 42.41], [4.38, 4.04, 40.74], [4.38, 8.44, 40.76], [4.38, 1.71, 39.13], [4.38, 6.37, 39.12], [2.23, 1.84, 37.76], [6.54, 1.84, 37.77], [6.65, 8.44, 36.45], [2.1, 8.44, 36.45], [4.38, 8.44, 34.78], [4.38, 4.04, 34.79], [4.38, 6.11, 33.17], [4.38, 1.97, 33.16], [6.54, 1.84, 31.8], [2.22, 1.84, 31.81], [2.4, 8.45, 30.5], [6.43, 8.44, 30.51], [4.36, 4.03, 28.81], [4.43, 8.48, 28.8], [4.35, 1.74, 27.17], [4.24, 6.37, 27.29], [1.9, 6.9, 26.56], [6.52, 6.26, 48.41], [2.4, 4.27, 48.37], [6.36, 3.85, 48.38], [0.07, 4.04, 46.77], [0.07, 8.44, 46.68], [0.08, 1.73, 45.08], [0.06, 6.35, 45.08], [2.23, 6.24, 43.72], [6.54, 6.24, 43.73], [6.65, 4.04, 42.41], [2.1, 4.04, 42.41], [0.06, 8.44, 40.74], [0.07, 4.04, 40.76], [0.07, 6.11, 39.13], [0.07, 1.97, 39.12], [6.54, 6.24, 37.76], [2.22, 6.24, 37.77], [2.34, 4.04, 36.45], [6.42, 4.04, 36.45], [0.06, 4.04, 34.78], [0.07, 8.44, 34.79], [0.07, 1.71, 33.17], [0.07, 6.37, 33.16], [2.23, 6.24, 31.8], [6.54, 6.24, 31.81], [6.66, 4.03, 30.5], [2.09, 4.05, 30.53], [0.1, 8.35, 28.82], [0.08, 4.01, 28.84], [8.28, 6.04, 27.25], [0.36, 1.91, 27.34], [6.67, 2.39, 26.49]], "relaxed_positions_A": [[8.62, 1.6, 7.59], [1.44, 2.12, 8.56], [0.0, 3.2, 9.33], [1.44, 0.92, 9.95], [0.0, 0.0, 10.76], [1.44, 3.54, 11.61], [8.63, 1.34, 12.11], [1.44, 2.2, 12.97], [0.0, 3.06, 13.82], [1.44, 0.86, 14.31], [0.0, 0.0, 15.17], [1.44, 3.54, 16.02], [0.0, 1.34, 16.51], [1.44, 2.2, 17.37], [0.0, 3.06, 18.22], [1.44, 0.86, 18.71], [0.0, 0.0, 19.56], [1.43, 3.54, 20.41], [0.0, 1.34, 20.93], [1.43, 2.21, 21.78], [8.62, 3.13, 22.61], [1.44, 0.99, 23.23], [0.03, 8.73, 23.99], [1.44, 3.73, 24.91], [8.62, 6.0, 7.59], [1.44, 6.52, 8.56], [0.0, 7.6, 9.33], [1.44, 5.32, 9.95], [0.0, 4.4, 10.76], [1.44, 7.94, 11.61], [8.63, 5.74, 12.11], [1.44, 6.6, 12.97], [0.0, 7.46, 13.82], [1.44, 5.26, 14.31], [0.0, 4.4, 15.17], [1.44, 7.94, 16.02], [0.0, 5.74, 16.51], [1.44, 6.6, 17.37], [0.0, 7.46, 18.22], [1.44, 5.26, 18.71], [0.0, 4.4, 19.56], [1.44, 7.93, 20.41], [8.62, 5.73, 20.94], [1.44, 6.6, 21.77], [0.01, 7.52, 22.6], [1.44, 5.41, 23.21], [8.59, 4.32, 24.04], [1.51, 8.12, 24.94], [2.87, 1.6, 7.59], [4.31, 2.12, 8.56], [2.88, 3.2, 9.33], [4.31, 0.92, 9.95], [2.88, 0.0, 10.76], [4.31, 3.54, 11.61], [2.88, 1.34, 12.11], [4.31, 2.2, 12.97], [2.88, 3.06, 13.82], [4.31, 0.86, 14.31], [2.88, 0.0, 15.17], [4.31, 3.54, 16.02], [2.88, 1.34, 16.51], [4.31, 2.2, 17.37], [2.88, 3.06, 18.22], [4.31, 0.86, 18.71], [2.88, 0.0, 19.56], [4.31, 3.54, 20.4], [2.87, 1.33, 20.93], [4.31, 2.2, 21.75], [2.87, 3.12, 22.57], [4.33, 1.02, 23.18], [2.92, 8.75, 23.93], [4.28, 3.78, 24.9], [2.87, 6.0, 7.59], [4.31, 6.52, 8.56], [2.88, 7.6, 9.33], [4.31, 5.32, 9.95], [2.88, 4.4, 10.76], [4.31, 7.94, 11.61], [2.88, 5.74, 12.11], [4.31, 6.6, 12.97], [2.88, 7.46, 13.82], [4.31, 5.26, 14.31], [2.88, 4.4, 15.17], [4.31, 7.94, 16.02], [2.88, 5.74, 16.51], [4.31, 6.6, 17.37], [2.88, 7.46, 18.22], [4.31, 5.26, 18.71], [2.88, 4.4, 19.56], [4.32, 7.94, 20.41], [2.88, 5.74, 20.92], [4.32, 6.61, 21.76], [2.88, 7.53, 22.56], [4.3, 5.4, 23.17], [2.84, 4.34, 23.94], [4.35, 8.1, 24.83], [5.75, 1.6, 7.59], [7.19, 2.12, 8.56], [5.75, 3.2, 9.33], [7.19, 0.92, 9.95], [5.75, 0.0, 10.76], [7.19, 3.54, 11.61], [5.75, 1.34, 12.11], [7.19, 2.2, 12.97], [5.75, 3.06, 13.82], [7.19, 0.86, 14.31], [5.75, 0.0, 15.17], [7.19, 3.54, 16.02], [5.75, 1.34, 16.51], [7.19, 2.2, 17.37], [5.75, 3.06, 18.22], [7.19, 0.86, 18.71], [5.75, 0.0, 19.56], [7.19, 3.54, 20.41], [5.75, 1.34, 20.92], [7.19, 2.21, 21.77], [5.74, 3.13, 22.55], [7.2, 1.0, 23.2], [5.79, 8.74, 23.97], [7.08, 3.63, 24.89], [5.75, 6.0, 7.59], [7.19, 6.52, 8.56], [5.75, 7.6, 9.33], [7.19, 5.32, 9.95], [5.75, 4.4, 10.76], [7.19, 7.94, 11.61], [5.75, 5.74, 12.11], [7.19, 6.6, 12.97], [5.75, 7.46, 13.82], [7.19, 5.26, 14.31], [5.75, 4.4, 15.17], [7.19, 7.94, 16.02], [5.75, 5.74, 16.51], [7.19, 6.6, 17.37], [5.75, 7.46, 18.22], [7.19, 5.26, 18.71], [5.75, 4.4, 19.56], [7.19, 7.94, 20.42], [5.76, 5.73, 20.93], [7.2, 6.6, 21.78], [5.77, 7.52, 22.57], [7.17, 5.39, 23.25], [5.7, 4.33, 23.93], [7.23, 8.16, 24.94], [2.21, 1.72, 48.21], [6.71, 8.53, 48.18], [2.05, 8.11, 48.18], [4.38, 8.3, 46.58], [4.38, 3.9, 46.48], [4.39, 5.99, 44.89], [4.37, 1.81, 44.88], [6.54, 1.7, 43.53], [2.22, 1.7, 43.53], [2.34, 8.3, 42.22], [6.42, 8.3, 42.22], [4.38, 3.9, 40.55], [4.38, 8.3, 40.56], [4.38, 1.57, 38.93], [4.38, 6.23, 38.93], [2.22, 1.7, 37.57], [6.54, 1.7, 37.57], [6.65, 8.3, 36.25], [2.1, 8.3, 36.26], [4.38, 8.3, 34.59], [4.38, 3.9, 34.6], [4.38, 5.97, 32.97], [4.38, 1.83, 32.97], [6.54, 1.7, 31.6], [2.22, 1.7, 31.61], [2.38, 8.31, 30.29], [6.41, 8.29, 30.3], [4.36, 3.91, 28.66], [4.41, 8.33, 28.59], [4.36, 1.63, 26.96], [4.26, 6.21, 27.05], [1.89, 6.67, 26.43], [6.52, 6.12, 48.21], [2.4, 4.13, 48.18], [6.36, 3.71, 48.18], [0.07, 3.9, 46.58], [0.07, 8.3, 46.48], [0.07, 1.59, 44.89], [0.06, 6.21, 44.88], [2.22, 6.1, 43.53], [6.54, 6.1, 43.53], [6.65, 3.9, 42.22], [2.1, 3.9, 42.22], [0.06, 8.3, 40.55], [0.07, 3.9, 40.56], [0.07, 5.97, 38.93], [0.07, 1.83, 38.93], [6.54, 6.1, 37.57], [2.22, 6.1, 37.57], [2.34, 3.9, 36.25], [6.42, 3.9, 36.26], [0.06, 3.9, 34.59], [0.07, 8.3, 34.6], [0.07, 1.57, 32.97], [0.07, 6.23, 32.97], [2.22, 6.1, 31.6], [6.54, 6.1, 31.61], [6.66, 3.89, 30.3], [2.09, 3.91, 30.33], [0.06, 8.23, 28.66], [0.08, 3.87, 28.62], [8.24, 5.91, 27.01], [0.39, 1.75, 27.11], [6.69, 2.1, 26.31]], "largest_force_eV_per_A": 0.068}, "notes_on_the_results": {"known_limit": "Our DFT code often warns that a k-mesh, which is shifted off Γ, lacks the crystal's symmetry. For 107 bulk crystals with that warning, the HSE06 gaps were within 0.1 eV of VASP's. Its effect on the slabs is untested. ", "warnings": ["Cu₂CdGeTe₄'s bare levels, and so the dipole, are those of its partly filled plane, and may be far from a real surface's. So may the line-up, where the crystals hardly bond.", "In r²SCAN's narrower gaps the two crystals' bands overlap, so charge that passes between them may make the offsets too small.", "Alone, the slab of Cu₂CdGeTe₄ has rearranged, moving an atom of Cu by 1.3 Å. Its bare levels are that slab's, and the work is measured against it."]}, "run_times": ["structure search with the learned potential PET-MAD and D3 (208 atoms): 627 s on 16 vCPUs (AMD EPYC).", "r²SCAN+rVV10 potentials and edges of a bulk crystal in our DFT code, 2 runs (6 to 8 atoms): 4 to 7 s each on 16 vCPUs (AMD EPYC).", "HSE06 band edges of a bulk crystal in our DFT code, 2 runs (6 to 8 atoms): 5 to 37 s each on 16 vCPUs (AMD EPYC).", "r²SCAN+rVV10 relaxation of a slab in our DFT code, 3 runs (64 to 208 atoms): 106 to 892 s each on 16 vCPUs (Intel Xeon).", "r²SCAN+rVV10 single point of a slab in our DFT code (208 atoms): 398 s on 60 vCPUs (Intel Xeon).", "r²SCAN+rVV10 single point of a slab in our DFT code, 2 runs (64 to 144 atoms): 173 to 177 s each on 16 vCPUs (Intel Xeon)."]}